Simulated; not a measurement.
{"formula": "FrCr3Se3", "space_group": "P6_3/m", "property": "altermagnetism and spin splitting", "method": {"name": "r²SCAN", "program": "dft", "known_error": "Its classing of a given order agreed with a second analysis for all 137 antiferromagnets in our tests, so it is as sure as the calculated order and structure."}, "notes": ["In the calculated order, spins are opposed in all of the Cr–Cr pairs at 2.87 Å and in none at 3.02 Å. The real crystal's pattern can be another.", "The values leave out spin–orbit coupling.", "The remaining notes are on the crystal's structure and ground state.", "Nearly all the compounds of Fr from which the hull is built are copies of like elements' compounds, so a missing competing phase is likelier than usual.", "r²SCAN can choose the wrong magnetic order, or give one to a crystal that really has none."], "caution": "The crystal's structure or ground state is in some doubt; see the notes after the results.", "values": {"is_altermagnet": false, "largest_spin_moment_within_a_sphere_μB": 3.25}, "structure": {"cell": {"a": 9.784, "c": 4.548}, "sites": [["Fr", "2c", "1/3", "2/3", 0.25], ["Cr", "6h", 0.0286, 0.1908, 0.25], ["Se", "6h", 0.3201, 0.2713, 0.25]], "relaxed_in": "r²SCAN", "starting_structure": "a guess, made by putting other elements into another crystal's structure, with its cell estimated from like compounds, by learned potentials and a fit to DFT's volumes"}, "ground_state": {"method": "r²SCAN", "program": "dft", "energy_above_hull_meV_per_atom": 0, "magnetic_order": "antiferromagnetic"}, "notes_on_the_results": {"notes": ["It isn't an altermagnet, since an inversion takes one spin's atoms to the other's, which makes the two spins' bands the same at every k-point. None of the orders that were searched is one.", "The remaining notes are on the crystal's structure and ground state.", "Without a U, the gap in r²SCAN of a compound with moments on an open d shell can be several times too narrow."]}}